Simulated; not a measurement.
{"formula": "Hf4InGe7", "space_group": "I-4m2", "property": "plasma frequency and Fermi velocity", "method": {"name": "r²SCAN", "program": "The DFT code and BoltzTraP2 26.3.1", "known_error": "In our tests on 28 metals, its plasma frequencies missed the measured ones by 13% in the median and were mostly too high, most of all in the magnets Fe and FeSn, at 1.7 and 2.6 times the measured."}, "notes": ["BoltzTraP2 interpolated the bands from 572 irreducible k-points. The sums over the Fermi surface are at 300 K, without spin–orbit coupling. The plasma frequency is Drude's, unscreened. All electrons are taken to have one mean free path λ, which isn't calculated. Correlations that make electrons heavier are left out."], "values": {"plasma_frequency_eV": 2.84, "rms_fermi_velocity_1e5_m_per_s": 5.26, "resistivity_times_mean_free_path_1e-16_ohm_m2": 34.5, "lowest_plasma_frequency_eV": 1.88, "highest_plasma_frequency_eV": 3.22, "resistivity_times_mean_free_path_along_best_axis_1e-16_ohm_m2": 27.2, "resistivity_times_mean_free_path_along_worst_axis_1e-16_ohm_m2": 74.5}, "structure": {"cell": {"a": 3.814, "c": 30.062}, "sites": [["Hf", "4e", 0, 0, 0.1788], ["Hf", "4f", 0, 0.5, 0.077], ["In", "2a", 0, 0, 0], ["Ge", "2b", 0, 0, 0.5], ["Ge", "2c", 0, 0.5, 0.25], ["Ge", "2d", 0, 0.5, 0.75], ["Ge", "4e", 0, 0, 0.3443], ["Ge", "4f", 0, 0.5, 0.5947]], "relaxed_in": "r²SCAN", "starting_structure": "a guess, made by putting other elements into a structure that a learned potential had relaxed, and scaling its cell"}, "ground_state": {"method": "r²SCAN", "program": "dft", "energy_above_hull_meV_per_atom": 30, "magnetic_order": "none"}, "notes_on_the_results": {"notes": ["The plasma frequency is 3.22 eV in the ab plane and 1.88 along c, with a root mean square of 2.84. On their own k-mesh, these sums have 0.20 states per eV and atom at the Fermi level.", "The resistivity times λ is 27.2 × 10⁻¹⁶ Ω m² in the ab plane and 74.5 along c, with a harmonic mean of 34.5."]}, "run_times": {"this_property": ["r²SCAN single point with band energies (12 atoms, 200 k-points, bands at 45 k-points): 47 s on 4 vCPUs (Intel Xeon).", "r²SCAN single point with band energies, 6 runs (12 atoms, 200 k-points): from 30 s (bands at 119 k-points) to 2.1 min (bands at 572 k-points) on 16 vCPUs, summing to 7.7 min.", "BoltzTraP2, band interpolation and Boltzmann transport, 4 runs (12 atoms): from 2 s (4 bands, 45 irreducible k-points) to 4 s (5 bands, 572 irreducible k-points) on 4 vCPUs (AMD EPYC), summing to 13 s.", "Together these used 2.1 vCPU-hours."]}}